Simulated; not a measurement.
{"formula": "Y2AlSi", "space_group": "Pmc2_1", "property": "plasma frequency and Fermi velocity", "method": {"name": "r²SCAN", "program": "The DFT code and BoltzTraP2 26.3.1", "known_error": "In our tests on 28 metals, its plasma frequencies missed the measured ones by 13% in the median and were mostly too high, most of all in the magnets Fe and FeSn, at 1.7 and 2.6 times the measured."}, "notes": ["BoltzTraP2 interpolated the bands from 276 irreducible k-points. The sums over the Fermi surface are at 300 K, without spin–orbit coupling. The plasma frequency is Drude's, unscreened. All electrons are taken to have one mean free path λ, which isn't calculated. Correlations that make electrons heavier are left out.", "These are the figures of the magnetic order that is given, and can change much with that order."], "caution": "Some of these results are doubtful; see the notes after them.", "values": {"plasma_frequency_eV": 2.29, "rms_fermi_velocity_1e5_m_per_s": 3.61, "resistivity_times_mean_free_path_1e-16_ohm_m2": 35.8, "lowest_plasma_frequency_eV": 0.85, "highest_plasma_frequency_eV": 3.74, "resistivity_times_mean_free_path_along_best_axis_1e-16_ohm_m2": 14.4, "resistivity_times_mean_free_path_along_worst_axis_1e-16_ohm_m2": 179}, "structure": {"cell": {"a": 3.993, "b": 5.836, "c": 8.05}, "sites": [["Y", "2a", 0, 0.1291, 0], ["Y", "2b", 0.5, 0.3607, 0.3584], ["Al", "2a", 0, 0.3742, 0.6441], ["Si", "2b", 0.5, 0.1263, 0.7163]], "relaxed_in": "r²SCAN", "starting_structure": "a guess, made by putting other elements into another crystal's structure, and relaxing or resizing it with learned potentials"}, "ground_state": {"method": "r²SCAN", "program": "dft", "energy_above_hull_meV_per_atom": 8, "magnetic_order": "antiferromagnetic"}, "notes_on_the_results": {"notes": ["The plasma frequency is 3.74 eV along a, 1.03 along c and 0.85 along b, with a root mean square of 2.29. On their own k-mesh, these sums have 0.36 states per eV and atom at the Fermi level.", "The resistivity times λ is 14.4 × 10⁻¹⁶ Ω m² along a, 118 along c and 179 along b, with a harmonic mean of 35.8.", "Its free electrons move almost only along one direction. Such a metal often opens a gap by a Peierls distortion, which needs a larger cell or less symmetry than the relaxation allows.", "The remaining notes are on the crystal's structure and ground state.", "The crystal lies 8 meV per atom above another structure of this formula, one built by analogy with a form of Pr₂AlSi, in space group Amm2.", "Only some starts reach its moments, and DFT often gives such a metal moments that the real one lacks, so this one's may not be real."]}, "run_times": {"this_property": ["r²SCAN single point with band energies, 5 runs (16 atoms, 270 k-points, spin-polarised): from 39 s (bands at 46 k-points) to 86 s (bands at 320 k-points) on 16 vCPUs (AMD EPYC), summing to 5.7 min.", "BoltzTraP2, band interpolation and Boltzmann transport, 3 runs (16 atoms, 20 bands): from 4 s (46 irreducible k-points) to 4 s (276 irreducible k-points) on 4 vCPUs (AMD EPYC), summing to 12 s.", "Together these used 91 vCPU-minutes."]}}